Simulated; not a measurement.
{"formula": "CsHgHfTe3", "space_group": "P-1", "property": "Bader charges", "method": {"name": "r²SCAN+rVV10, with Bader's analysis of the density", "program": "our DFT code", "known_error": "In our tests on over 100 crystals, our DFT code's and VASP's mean charges of an element differed by 0.01 e in the median, and by about 0.3 e at most, in perchlorates, where our DFT code's match a calculation with all the electrons."}, "notes": ["Sites are numbered by element in the order of the structure's list, and are given only where an element's atoms differ by 0.05 e or more.", "A Bader charge is not an oxidation state: in a salt it's usually smaller, and in an alloy it also counts how the atoms share the space.", "Our own script averages the atoms' charges, and gives any maximum of the density on a bond between two like atoms of a non-metal or metalloid to those atoms.", "The values leave out spin–orbit coupling.", "The remaining notes are on the crystal's structure and ground state.", "The crystal's structure is within 0.1 Å of space group C2/m.", "The ground state's two gaps alone don't show whether spin–orbit coupling has inverted the bands.", "Without spin–orbit coupling, a narrow gap in r²SCAN+rVV10 of a compound of Sb, Te, Hg or Tl can be too wide as well as too narrow.", "With spin–orbit coupling a gap in r²SCAN+rVV10 is usually too narrow, unless the bands are inverted, so it needn't be nearer the real one than the gap without."], "structure": {"cell": {"a": 4.19, "b": 9.248, "c": 11.862, "alpha": 104.68, "beta": 100.1, "gamma": 90.02}, "sites": [["Cs", "2i", 0.1077, 0.2951, 0.2136], ["Hg", "2i", 0.4575, 0.3688, 0.917], ["Hf", "2i", 0.1751, 0.8525, 0.3489], ["Te", "2i", 0.057, 0.856, 0.1105], ["Te", "2i", 0.3043, 0.9177, 0.6098], ["Te", "2i", 0.3265, 0.365, 0.654]], "relaxed_in": "r²SCAN+rVV10", "starting_structure": "a guess, made by putting other elements into another crystal's structure, and relaxing or resizing it with learned potentials"}, "values": {"mean_charges_e": {"Cs": 0.78, "Hg": 0.02, "Hf": 1.87, "Te": -0.89}, "charges_of_unlike_sites_e": {"Te1": -0.69, "Te2": -1.04, "Te3": -0.94}, "mean_basin_volumes_Å3": {"Cs": 39.3, "Hg": 30.4, "Hf": 15.2, "Te": 44.3}}, "ground_state": {"method": "r²SCAN+rVV10", "program": "our DFT code", "energy_above_hull_meV_per_atom": 9, "magnetic_order": "none"}, "run_times": {"this_property": ["Our DFT code, r²SCAN+rVV10 single point with Bader charges (12 atoms, 96 k-points): 32 s on 16 vCPUs (Intel Xeon)."]}}